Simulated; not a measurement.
{"film": "amorphous In–Ga–Zn oxide (In:Ga:Zn = 4:2:3)", "defect": "an added H₂ molecule", "series": "H₂ molecules in amorphous In–Ga–Zn oxide (In:Ga:Zn = 4:2:3), from site to site", "method": "Plane-wave PAW DFT in our DFT code, at the one k-point (¼, ¼, ¼) and at the film's own fixed lattice. r²SCAN found the structures, with the middle of a smooth cutoff at 330 eV in the searches and then at 540 eV. HSE06, DD-PBE0 and HISS are single points at those structures, at 510 eV. DD-PBE0 has 1/ε∞ = 0.267 of exact exchange, by the film's calculated ε∞, and HISS is a double range-separated hybrid. An even number of electrons was relaxed without spin, and then tested for a lower magnetic state in r²SCAN, but in the hybrids only at saddles with a narrow gap. \"HSE06, relaxed\" is no single point, but has each structure converged again in HSE06. At each charge DFT relaxed starting structures about the site, and for a full shell that stayed there a learned potential proposed more. The lowest form at the site was taken, which needn't be the lowest in the cell. Where hops were searched, it then settled, step by step, into any lower minimum that it reaches with its electrons kept, either over less than 0.2 eV or, if that minimum is no hop away, by a way no higher than its lowest hop. Values are for the settled form unless they say otherwise. Only intact H₂ was searched, and a split pair may lie lower. Its turning is treated as a harmonic vibration, which is crude in a wide void. A hop moves an O or H by over 1.5 Å to another site, or changes what an H is bonded to. It keeps any trapped electrons at every minimum and saddle on its way, and in r²SCAN has a barrier back of at least 0.15 eV. Its barrier is r²SCAN's highest saddle over the start, with no zero-point energy or correction for images. Where it has several, those within 0.1 eV of that one were tested too, and some lower ones, as where its prefactor is large. Its rate adds the waiting time over any of them that lengthens the wait by a quarter or more in some method. An untested one may still be the slowest. A rate is along that one way, and counts no time in any minimum but the start. A hop's end may fall further. A single hop may be undone, so these aren't the activation energies of diffusion. Climbing-image nudged elastic bands (NEBs) ran towards the likeliest neighbouring minima. A saddle was sought at each hump, and any that converged was relaxed down both sides, until saddles, or NEBs with no hump, joined the two ends, or a few rounds had run. The lowest hops found are given, with each sort of end in turn. Rates are from harmonic transition-state theory with quantum modes and no thermal expansion, times Skodje and Truhlar's tunnelling factor for a parabolic barrier. A prefactor is one saddle's rate divided by exp(−barrier/kT), so it includes the zero-point energy, which the barrier leaves out. Every method's rate has r²SCAN's prefactor, in which any other mode within 15 cm⁻¹ of zero counts as 15. The modes are the whole cell's, at the lower cutoff. Structures and charges are r²SCAN's. In, Ga and Zn count as bonded to O within 2.65, 2.35 and 2.5 Å, and to H within 2.45, 2.2 and 2.25. A bond to O is broken or made if it passes that by 0.15 Å on both sides. Coordinates are in Å from the O, the vacant site, the H or the middle of two H.", "film's_making": "The film is modelled by 6 cubic, periodic and stoichiometric cells of 168 atoms, with no surface and no hydrogen of their own. A learned potential cooled each from a melt, at 10 K/ps from 1,900 to 700 K, at no pressure. 2 more of this film's cells were dropped for beginning to crystallise. r²SCAN relaxed the cells to zero pressure, though a cube keeps a shear stress of about 1 GPa, and aged them: it put a vacancy (neutral, and +2) or a proton at each O, or a hydride beside each metal atom, relaxed, undid that and relaxed again, and kept any form that was over 0.04 eV lower with no O–O or metal–metal bond. A wider search can still find lower ones. A sputtered or ALD film isn't made so, and its structure may differ.", "known_errors": "At 34 sites r²SCAN's search was repeated with twice the effort and another seed. Of their 50 lowest barriers, 37 stayed within 0.05 eV. The rest moved by a median of 24%, and three several-fold, mostly as the defect began in another form. At the full cutoff and with opposite finite differences, 12 hops' r²SCAN prefactors moved by 0.08 of a decade (root mean square; 20%), but the harmonic approximation itself wasn't tested. Converged again in cells eight times as large, in r²SCAN at the lower cutoff, 61 barriers moved by 0.10 eV (root mean square; 12% of their mean), and most where the defect rearranges the film widely. Nine more had saddles whose filled level lay over r²SCAN's conduction edge or within 0.3 eV of it, and at least four of those ionised. Even with their electrons kept at the defect, the nine fell by 25% on average (17% in HSE06 at those structures), and two by over 75%. At the same structures, 31 r²SCAN barriers differed in VASP by 0.05 eV (root mean square; 6%). Against the RPA at the same structures, 36 barriers of defects with H were on average 12% lower in r²SCAN, and 7 to 8% in HSE06 and DD-PBE0, while HISS's scattered by 12%. For 24 of bare vacancies, the root mean square difference was 5% in HSE06 and DD-PBE0, 10% in r²SCAN and 14% in HISS.", "lab_check": "We found no measured barrier or rate that is known to be this defect's, so these values are unchecked. Models of films' anneals and transistors' drift that were built on like calculations have missed their tests against measurements.", "cell": {"atoms": "In32 Ga16 Zn24 O96", "side_Å": 12.91, "film's_density_g/cm³": 6.04}, "site": "cell 5, site 77, an O that was chosen beside its cell's widest void", "charges": [{"charge": "0", "start": {"hydrogen_is": "H₂", "hydrogen": [{"nearest_O_Å": 2.441, "other_H_Å": 0.751, "Bader_charge_e": -0.1}, {"nearest_O_Å": 2.252, "other_H_Å": 0.751, "Bader_charge_e": 0.08}]}, "search": "33 relaxations at neighbouring places, 29 NEBs and 35 saddles", "hops": [{"hop": "from H₂ to one H on metal and a hydroxyl", "saddles_on_the_way": 2, "H_moves_Å": [0.31, 1.15], "film's_change": {"furthest_move": "Zn by 1.15 Å", "move_over_0.5_Å": "1 Zn and 1 O", "bonds_broken": "1 In–O and 1 Zn–O", "bonds_made": "1 In–O"}, "saddle": {"its_unstable_mode_moves_most": "H", "hydrogen": [{"nearest_O_Å": 2.224, "its_metals": "Zn at 1.85 Å (5 O)", "other_H_Å": 1.042, "Bader_charge_e": -0.42}, {"nearest_O_Å": 1.188, "next_O_Å": 2.72, "between_those_O_Å": 3.23, "nearest_O's_metals": "Zn at 2.06 Å (4 O), In at 2.08 Å (5 O), In at 2.16 Å (6 O)", "other_H_Å": 1.042, "Bader_charge_e": 0.45}], "atoms_within_3.5_Å_of_the_moving_H_xyz": "H 0.00 0.00 0.00; H 0.40 -0.29 0.92; O -0.40 0.47 -1.01; Zn 0.82 1.06 2.12; Zn 0.43 2.35 -0.88; O -1.61 -2.16 0.42; O 1.87 -1.63 -1.21; O -1.24 1.12 2.27; In -2.29 -0.06 -1.71; In 0.66 0.07 -2.84; O 1.07 2.64 0.88; In 3.01 0.07 -0.54; O 1.99 1.49 -1.82; O -3.02 0.60 0.22; In -2.36 -0.75 1.91; O 2.75 0.18 1.57", "imaginary_wavenumber_cm⁻¹": 786}, "end": {"hydrogen_is": "one H on metal and a hydroxyl", "hydrogen": [{"nearest_O_Å": 2.543, "its_metals": "Zn at 1.65 Å (4 O), Zn at 2.22 Å (5 O)", "other_H_Å": 1.658, "Bader_charge_e": -0.46}, {"nearest_O_Å": 0.987, "next_O_Å": 2.36, "between_those_O_Å": 2.86, "nearest_O's_metals": "Zn at 2.07 Å (4 O), In at 2.14 Å (6 O), In at 2.21 Å (6 O)", "other_H_Å": 1.658, "Bader_charge_e": 0.6}]}, "end_over_the_start_eV": {"r²SCAN": 0.24, "HSE06": 0.19, "DD-PBE0": 0.2, "HISS": 0.3, "HSE06, relaxed": 0.19}, "barrier_eV": {"r²SCAN": 0.48, "HSE06": 0.49, "DD-PBE0": 0.5, "HISS": 0.6, "HSE06, relaxed": 0.48}, "barrier's_range_across_methods": {"eV": 0.11, "percent_of_their_mean": 22}, "zero-point_change_eV": -0.07, "other_saddles_that_slow_it": [{"over_r²SCAN's_highest_eV": {"r²SCAN": 0.0, "HSE06": -0.06, "DD-PBE0": -0.06, "HISS": -0.05}, "imaginary_wavenumber_cm⁻¹": 69, "zero-point_change_eV": 0.0, "prefactor_THz": {"100 °C": 5.7, "250 °C": 5.3, "400 °C": 4.8}}], "rates": {"100 °C": {"prefactor_THz": 110.0, "log10_of_the_rate_per_second": {"r²SCAN": 6.3, "HSE06": 6.8, "DD-PBE0": 6.7, "HISS": 5.3, "HSE06, relaxed": 6.9}, "range_in_decades": 1.6, "H's_rate_over_D's": 1.1}, "250 °C": {"prefactor_THz": 54.0, "log10_of_the_rate_per_second": {"r²SCAN": 8.1, "HSE06": 8.4, "DD-PBE0": 8.4, "HISS": 7.4, "HSE06, relaxed": 8.5}, "range_in_decades": 1.1, "H's_rate_over_D's": 1.3}, "400 °C": {"prefactor_THz": 34.0, "log10_of_the_rate_per_second": {"r²SCAN": 9.0, "HSE06": 9.3, "DD-PBE0": 9.3, "HISS": 8.5, "HSE06, relaxed": 9.4}, "range_in_decades": 0.9, "H's_rate_over_D's": 1.3}}, "notes": ["Its rates, and H's over D's (in r²SCAN), count the other saddle given too, while the barrier and the prefactor beside them are those of r²SCAN's highest alone. A height over it is from single points at both saddles, as the search left them, with spin tested only at a narrow gap. Relaxed HSE06 takes HSE06's."]}, {"hop": "from H₂ to one H on metal and a hydroxyl", "saddles_on_the_way": 1, "H_moves_Å": [1.14, 1.66], "film's_change": {"furthest_move": "Zn by 0.65 Å", "move_over_0.5_Å": "1 Zn, 1 O and 1 In", "bonds_broken": "1 In–O and 1 Zn–O", "bonds_made": "3 In–O and 1 Zn–O"}, "saddle": {"its_unstable_mode_moves_most": "H", "hydrogen": [{"nearest_O_Å": 2.221, "its_metals": "Zn at 1.80 Å (4 O)", "other_H_Å": 0.928, "Bader_charge_e": -0.37}, {"nearest_O_Å": 1.305, "next_O_Å": 2.92, "between_those_O_Å": 2.97, "nearest_O's_metals": "Ga at 1.86 Å (4 O), In at 2.23 Å (6 O), In at 2.37 Å (6 O)", "its_metals": "Zn at 2.14 Å (4 O)", "other_H_Å": 0.928, "Bader_charge_e": 0.38}], "atoms_within_3.5_Å_of_the_moving_H_xyz": "H 0.00 0.00 0.00; H 0.82 -0.01 0.43; O -1.24 0.13 -0.38; Zn 0.45 -1.31 1.62; In -1.84 1.19 1.48; Ga -2.28 -1.08 -1.33; O 0.16 2.49 -1.52; O -0.81 -0.19 2.81; O 2.45 0.26 -1.60; O 1.46 -2.58 0.61; In -1.69 1.80 -2.00; In 2.88 -1.72 -0.68; O 2.15 -0.53 2.66", "imaginary_wavenumber_cm⁻¹": 688}, "end": {"hydrogen_is": "one H on metal and a hydroxyl", "hydrogen": [{"nearest_O_Å": 2.326, "its_metals": "Zn at 1.65 Å (4 O)", "other_H_Å": 1.379, "Bader_charge_e": -0.45}, {"nearest_O_Å": 1.004, "next_O_Å": 2.82, "between_those_O_Å": 2.94, "nearest_O's_metals": "Ga at 1.90 Å (4 O), In at 2.32 Å (6 O), In at 2.39 Å (6 O)", "other_H_Å": 1.379, "Bader_charge_e": 0.58}]}, "end_over_the_start_eV": {"r²SCAN": 0.39, "HSE06": 0.33, "DD-PBE0": 0.33, "HISS": 0.33, "HSE06, relaxed": 0.33}, "barrier_eV": {"r²SCAN": 0.57, "HSE06": 0.57, "DD-PBE0": 0.58, "HISS": 0.63, "HSE06, relaxed": 0.57}, "barrier's_range_across_methods": {"eV": 0.06, "percent_of_their_mean": 10}, "zero-point_change_eV": -0.03, "rates": {"100 °C": {"prefactor_THz": 8.8, "log10_of_the_rate_per_second": {"r²SCAN": 5.2, "HSE06": 5.2, "DD-PBE0": 5.1, "HISS": 4.4, "HSE06, relaxed": 5.2}, "range_in_decades": 0.8, "H's_rate_over_D's": 2.5}, "250 °C": {"prefactor_THz": 4.9, "log10_of_the_rate_per_second": {"r²SCAN": 7.2, "HSE06": 7.2, "DD-PBE0": 7.1, "HISS": 6.6, "HSE06, relaxed": 7.2}, "range_in_decades": 0.6, "H's_rate_over_D's": 2.2}, "400 °C": {"prefactor_THz": 3.4, "log10_of_the_rate_per_second": {"r²SCAN": 8.3, "HSE06": 8.2, "DD-PBE0": 8.2, "HISS": 7.8, "HSE06, relaxed": 8.2}, "range_in_decades": 0.4, "H's_rate_over_D's": 2.0}}}, {"hop": "H₂ moves to another place", "saddles_on_the_way": 1, "H_moves_Å": [2.93, 3.09], "film's_change": {"furthest_move": "O by 0.34 Å", "bonds_made": "1 Ga–O"}, "saddle": {"its_unstable_mode_moves_most": "H", "hydrogen": [{"nearest_O_Å": 1.824, "other_H_Å": 0.749, "Bader_charge_e": -0.01}, {"nearest_O_Å": 1.835, "other_H_Å": 0.749, "Bader_charge_e": -0.01}], "atoms_within_3.5_Å_of_the_moving_H_xyz": "H 0.00 0.00 0.00; H -0.66 -0.19 0.30; O 1.61 0.24 -0.82; In 1.87 -1.76 0.14; O -0.85 2.33 -0.70; O -2.32 -0.45 1.03; Zn -1.05 -1.52 2.17; O 0.35 -2.53 1.40; In 0.20 1.93 -2.45; In 2.57 1.96 -0.13; O -1.57 0.82 -2.94; Zn -1.32 -1.14 -3.02; Ga -3.26 -1.21 -0.37", "imaginary_wavenumber_cm⁻¹": 365}, "end": {"hydrogen_is": "H₂", "hydrogen": [{"nearest_O_Å": 2.018, "other_H_Å": 0.749, "Bader_charge_e": 0.06}, {"nearest_O_Å": 2.258, "other_H_Å": 0.749, "Bader_charge_e": -0.08}]}, "end_over_the_start_eV": {"r²SCAN": 0.26, "HSE06": 0.25, "DD-PBE0": 0.24, "HISS": 0.24, "HSE06, relaxed": 0.24}, "barrier_eV": {"r²SCAN": 0.63, "HSE06": 0.58, "DD-PBE0": 0.57, "HISS": 0.55, "HSE06, relaxed": 0.58}, "barrier's_range_across_methods": {"eV": 0.08, "percent_of_their_mean": 13}, "zero-point_change_eV": 0.01, "rates": {"100 °C": {"prefactor_THz": 3.5, "log10_of_the_rate_per_second": {"r²SCAN": 4.0, "HSE06": 4.8, "DD-PBE0": 4.8, "HISS": 5.0, "HSE06, relaxed": 4.8}, "range_in_decades": 1.0, "H's_rate_over_D's": 1.4}, "250 °C": {"prefactor_THz": 3.8, "log10_of_the_rate_per_second": {"r²SCAN": 6.5, "HSE06": 7.0, "DD-PBE0": 7.0, "HISS": 7.2, "HSE06, relaxed": 7.0}, "range_in_decades": 0.7, "H's_rate_over_D's": 1.4}, "400 °C": {"prefactor_THz": 4.0, "log10_of_the_rate_per_second": {"r²SCAN": 7.9, "HSE06": 8.3, "DD-PBE0": 8.3, "HISS": 8.4, "HSE06, relaxed": 8.3}, "range_in_decades": 0.6, "H's_rate_over_D's": 1.4}}}]}], "note_on_the_runs": "A run of rough relaxations has up to four, with the time of all and the steps of the longest.", "run_times": ["rough r²SCAN relaxations of a search, in our DFT code, 9 runs (170 atoms): 123 to 668 s each on 8 vCPUs (AMD EPYC).", "rough r²SCAN bands, with their saddles and descents, in our DFT code, 29 runs (170 atoms): 120 to 2,609 s each on 8 vCPUs (AMD EPYC).", "r²SCAN saddle search and single point, in our DFT code, 3 runs (170 atoms): 211 to 243 s each on 8 vCPUs (AMD EPYC).", "single points in HSE06, DD-PBE0, HISS, with the search for lower states, in our DFT code, 6 runs (170 atoms): 38 to 50 s each on one H200.", "HSE06 saddle search and single point, in our DFT code, 3 runs (170 atoms): 30 to 37 s each on one H200.", "r²SCAN relaxation and single point, in our DFT code, 3 runs (170 atoms): 222 to 259 s each on 8 vCPUs (AMD EPYC).", "HSE06 relaxation and single point, in our DFT code, 3 runs (170 atoms): 25 to 30 s each on one H200.", "the whole cell's rough r²SCAN force constants, by finite differences, in our DFT code, 4 runs (170 atoms): 177 to 189 s each on one H200.", "the whole cell's rough r²SCAN force constants, by finite differences, in our DFT code (170 atoms): 194 s on one H100.", "single points in r²SCAN, HSE06, DD-PBE0, HISS, with the search for lower states, in our DFT code, 2 runs (170 atoms): 48 to 74 s each on one H100."]}